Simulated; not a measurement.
{"title": "Diffusion of Sn through θ-TaN, as an interstitial", "series": ["Guests in θ-TaN, between the sites", "Sn in conducting nitrides, between the sites"], "method": "Plane-wave PAW DFT in our DFT code, in a neutral periodic cell of the ideal crystal, of fixed size, at 0 K, with no zero-point energy or spin–orbit coupling. The learned potentials PET-MAD-S 1.6 and PET-OMat-S 1.0 proposed starting structures, and give none of the values. r²SCAN relaxed them with quicker settings: a 2×2×2 k-mesh, a smearing of 0.2 eV, coarser grids, larger cores for a host's late metals, and plane waves that fade out around 390 eV. r²SCAN's energies are single points at those structures, on a 6×6×6 mesh (interpolated from a coarser one) with that cutoff at 510 eV and a search for lower electronic and magnetic states, and are extrapolated from a smearing of 0.1 eV to none. PBEsol, RPBE and optB86b-vdW gave single points on the coarse mesh, with spin only where r²SCAN has moments and with those structures stretched to each one's own lattice, and take r²SCAN's correction for the mesh. Tantalum has 13 valence electrons.", "search": "As the barrier was high, each potential led a search of its own. In the one that is kept, the potential found 21 forms and tried 139 paths between them. Over both, r²SCAN made 93 relaxations, screened the saddles that could matter by single points, and made 80 climbing-image elastic bands, from bent starts. No saddle's vibrations were calculated. The search lets the guest push out a host atom that stays near, but adds no other defect to the ideal crystal. This is diffusion through the perfect lattice, while in a real film grain boundaries are often much faster.", "definitions": "The migration barrier is the highest saddle of the lowest path found on which the guest can travel without end, over the defect's lowest form. The highest saddle over the guest's own element is the solution energy plus the barrier. The guest comes from white (β) Sn. A relaxation volume is by how much the defect would swell the crystal at a fixed shape (which the bulk modulus also assumes), and directions are on the conventional cell's three axes.", "known_errors": "Interstitials' barriers in compounds haven't been checked against measurements. In tests, a final mesh 1.6 times as dense moved 9 barriers by 0.01 eV on average (0.4% of their size, and 0.03 eV at most), and 21 vacancies' formation energies by 0.03 eV on average (1.4% of their size, and 0.13 eV at most). Cells of twice the size moved 14 barriers by 0.09 eV on average (3.0% of their size, and 0.39 eV at most), and 12 vacancies' formation energies by 0.07 eV on average (2.3% of their size, and 0.29 eV at most). VASP in our DFT code's place moved 7 barriers by 0.01 eV on average (0.3% of their size, and 0.02 eV at most), and 4 vacancies' formation energies by 0.01 eV on average (0.3% of their size, and 0.02 eV at most). The search can miss a lower path or form. Of 53 routes that a test searched again, twice as hard and with other potentials, 4 ended with a saddle or a resting form over 0.1 eV lower, and 2 with one that much higher, by up to 23% of the barrier. ", "doubts": ["Some of these results are doubtful; see the notes after them."], "host": {"name": "θ-TaN", "structure": "WC type", "space_group": "P-6m2 (187)", "r²SCAN lattice constants, Å": [2.936, 2.936, 2.885], "r²SCAN bulk modulus, GPa": 357, "supercell": "128 sites, at least 11.54 Å from their images", "formation energy, eV per atom": {"r²SCAN": -1.33, "PBEsol": -1.33, "RPBE": -0.94, "optB86b-vdW": -1.33}, "r²SCAN mean Bader charges, e": {"Ta": 1.66, "N": -1.66}, "r²SCAN chemical potentials, in eV from the pure elements'": {"Ta-rich": {"Ta": 0.0, "N": -2.65}, "N-rich": {"Ta": -2.65, "N": 0.0}}}, "values": {"migration barrier, eV": {"r²SCAN": 4.48, "PBEsol": 4.22, "RPBE": 3.98, "optB86b-vdW": 4.27}, "solution energy, eV": {"r²SCAN": 15.06, "PBEsol": 14.71, "RPBE": 14.15, "optB86b-vdW": 14.55}, "highest saddle over the guest's own element, eV": {"r²SCAN": 19.54, "PBEsol": 18.93, "RPBE": 18.13, "optB86b-vdW": 18.81}, "directions": "That barrier is for travel within the (0 0 1) plane or any equivalent.", "migration barrier in all three dimensions (an upper bound), eV": {"r²SCAN": 4.99, "PBEsol": 4.83, "RPBE": 4.82, "optB86b-vdW": 4.84}, "with the guest never resting on a host atom's site": {"lowest such form over the lowest of all, eV": {"r²SCAN": 1.96, "PBEsol": 1.83, "RPBE": 1.84, "optB86b-vdW": 1.92}, "migration barrier from that form, eV": {"r²SCAN": 2.82, "PBEsol": 2.62, "RPBE": 2.59, "optB86b-vdW": 2.56}}, "agreement": "r²SCAN, PBEsol, RPBE and optB86b-vdW put the migration barrier from 3.98 to 4.48 eV, a spread of 11% of r²SCAN's value."}, "rates": {"about": "Each is log₁₀ of a rate in s⁻¹, as ν exp(−E/kT) with that functional's energy. ν is 4.4 THz, the frequency in a sine-shaped well of the limiting hop's r²SCAN height, length and mass. That leaves out the entropy and the number of equivalent hops, which can add two or more decades, and an error of 0.1 eV is 0.75 decades at 400 °C.", "one interstitial's passages over the highest saddle": {"100 °C": {"r²SCAN": -47.9, "PBEsol": -44.4, "RPBE": -41.1, "optB86b-vdW": -45.0}, "400 °C": {"r²SCAN": -20.9, "PBEsol": -19.0, "RPBE": -17.2, "optB86b-vdW": -19.3}, "800 °C": {"r²SCAN": -8.4, "PBEsol": -7.2, "RPBE": -6.1, "optB86b-vdW": -7.4}}}, "the lowest form, in r²SCAN": {"form": "The guest is on a site of N, 0.05 Å from its centre. An atom of N (2.0 Å from the guest) lies off the sites, 1.9 Å from an atom of Ta.", "guest's nearest atoms' distances, Å": {"N": [2.01], "Ta": [2.46, 2.46, 2.46, 2.46, 2.51, 2.51]}, "guest's Bader charge, e": -0.2, "guest's Bader volume, Å³": 14.9, "guest's moment, μB": 0.0, "relaxation volume, Å³": 30.3, "atoms around the guest (x y z from it, Å)": "N -1.29 -0.75 1.34; Ta -1.60 0.95 -1.60; Ta 0.03 -1.87 -1.60; Ta 1.65 0.95 -1.56; Ta 1.64 0.94 1.57; Ta -1.63 1.11 1.54; Ta 0.15 -1.97 1.54; N 0.02 0.01 -2.98; N 1.54 2.58 -0.01; N 3.01 0.04 -0.01; N -1.49 2.63 -0.04; N 1.53 -2.61 -0.04; N -3.04 0.09 -0.13; N -1.44 -2.68 -0.13; N 0.17 0.09 3.04"}, "the highest saddle, in r²SCAN": {"on a hop in which": "an atom of N moves 2.03 Å, the guest moves 1.93 Å, an atom of Ta moves 1.52 Å and an atom of Ta moves 1.07 Å", "guest's nearest atoms' distances, Å": {"N": [2.14, 2.51, 2.51, 2.74], "Ta": [2.37, 2.47, 2.64, 2.65]}, "guest's Bader charge, e": 0.12, "guest's Bader volume, Å³": 15.7, "guest's moment, μB": 0.0, "relaxation volume, Å³": 34.7, "atoms around the guest (x y z from it, Å)": "N -1.84 -1.06 -0.26; Ta 0.94 0.55 2.10; Ta 0.91 0.53 -2.24; N 2.39 -0.44 0.64; N 0.81 2.29 0.64; Ta -0.64 -2.35 -1.02; Ta -2.36 0.63 -1.02; N -0.86 -0.50 -2.56; Ta -0.68 -2.12 1.91; Ta -2.18 0.48 1.91; N 0.80 -2.99 0.49; N -2.19 2.19 0.49; Ta 2.29 -2.09 -0.92; Ta -0.67 3.03 -0.92; N -0.68 -0.39 3.39"}, "path": {"about": "Energies here are r²SCAN's with the quicker settings, over form A, which is the lowest with the final ones. These hops can be repeated without end, and each round advances the guest by 2.54 Å along [2 1 0] on average.", "forms": {"A": {"energy, eV": 0.0, "form": "The guest is on a site of N, 0.05 Å from its centre. An atom of N (2.0 Å from the guest) lies off the sites, 1.9 Å from an atom of Ta."}, "B": {"energy, eV": 2.4, "form": "The guest is on a site of N, 0.08 Å from its centre. Empty or shared site: N (3.0 Å from the guest). An atom of N (2.3 Å from the guest) lies off the sites, 1.29 Å from an atom of N. An atom of N (3.6 Å from the guest) lies off the sites, 1.29 Å from an atom of N."}, "C": {"energy, eV": 1.89, "form": "The guest is on a site of Ta, 0.64 Å from its centre. Empty or shared site: Ta (3.5 Å from the guest). An atom of Ta (2.3 Å from the guest) lies off the sites, 2.02 Å from an atom of N. An atom of Ta (4.6 Å from the guest) lies off the sites, 1.92 Å from an atom of N."}}, "hops": [{"from": "A", "to": "B", "in which": "an atom of N moves 1.77 Å", "top, eV": 3.4}, {"from": "B", "to": "A", "in which": "an atom of N moves 1.77 Å", "top, eV": 3.4}, {"from": "A", "to": "C", "in which": "an atom of N moves 2.03 Å, the guest moves 1.93 Å, an atom of Ta moves 1.52 Å and an atom of Ta moves 1.07 Å", "top, eV": 4.48}, {"from": "C", "to": "C", "in which": "the guest moves 1.61 Å, an atom of Ta moves 1.52 Å, an atom of Ta moves 1.52 Å, an atom of Ta moves 1.49 Å and an atom of Ta moves 1.49 Å", "top, eV": 4.38}, {"from": "C", "to": "A", "in which": "an atom of N moves 2.03 Å, the guest moves 1.93 Å, an atom of Ta moves 1.52 Å and an atom of Ta moves 1.07 Å", "top, eV": 4.48}]}, "notes_on_the_results": {"doubts": ["The search stopped with hops still untried that might give a lower path."]}, "run_times": ["r²SCAN relaxation of the perfect supercell, in our DFT code (128 atoms): 56 s on 16 vCPUs (AMD EPYC).", "r²SCAN single points at the full cutoff, on the fine mesh with a search for lower electronic states, and on the coarse mesh, in our DFT code (128 atoms): 532 s on 16 vCPUs (AMD EPYC).", "single points in PBEsol, RPBE, optB86b-vdW, in our DFT code (128 atoms): 117 s on 8 vCPUs (AMD EPYC).", "relaxations of a reference crystal or molecule in each functional, in our DFT code, 8 runs (1 to 4 atoms): 5 to 29 s each on 8 vCPUs (AMD EPYC).", "a search for forms and paths with the learned potential PET-OMat-S 1.0, which only proposes structures, 2 runs (129 atoms): 4,070 to 9,737 s each on 8 vCPUs (AMD EPYC, Intel Xeon).", "a stretch of the search for the lowest path, which is many r²SCAN relaxations and elastic bands, in our DFT code, 8 runs (129 atoms): 2,801 to 4,215 s each on 16 vCPUs (AMD EPYC, Intel Xeon).", "a stretch of the search for the lowest path, which is many r²SCAN relaxations and elastic bands, in our DFT code, 2 runs (129 atoms): 171 to 1,716 s each on one H100.", "a search for forms and paths with the learned potential PET-MAD-S 1.6, which only proposes structures (129 atoms): 5,517 s on 8 vCPUs (AMD EPYC).", "r²SCAN single points at the full cutoff, on the fine mesh with a search for lower electronic states, and on the coarse mesh, in our DFT code, 10 runs (129 atoms): 33 to 66 s each on one H100.", "single points in PBEsol, RPBE, optB86b-vdW, in our DFT code (129 atoms): 96 s on one H100."]}